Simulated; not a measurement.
{"material": "Pbam Pb₃O₄(100) on C2/m MgMoO₄(010)", "family": "junctions of semiconductors and insulators", "design": {"substrate": "MgMoO4", "film": "Pb3O4", "fit": 1}, "method": "One abrupt interface between two stoichiometric slabs in vacuum, at 0 K, with the film strained to the substrate. Indices are on the axes of each space group's standard setting. Each crystal was relaxed beforehand in r²SCAN+rVV10 in VASP. The learned potential PET-MAD ranked its faces and endings, and with D3 chose the arrangement, and but for magnetic metals and some other magnets set the film's thinning and inner displacements and each slab's far face, which DFT holds as they are. r²SCAN+rVV10 in our DFT code (PAW, 480 eV, dipole correction) relaxed up to 6 Å on each side of the interface, and the same atoms of each slab alone, for up to three pairs of endings. The values are those of the pair with the highest work of separation less the cost of its two cuts, which is the potential's less what the bare slabs gain in DFT. Band edges are those of the unstrained bulk crystals in HSE06, plus any spin–orbit shift from r²SCAN in VASP, lined up by the atoms' potentials in each slab's middle, and followed to the interface along any field there.", "check_against_measurements": {"summary": "The valence offsets were compared with published measurements on 103 pairs, whatever face was measured, and the conduction offsets on 40, many of them derived from measured gaps. They were 0.91 and 0.93 eV off (root mean square). Half of the valence offsets were within 0.38 eV, but 19 missed by over 1 eV, and the worst by 3.9 eV. Sorted afterwards, those with a face that is said to be made neutral by a partly filled plane, or with a warning of a field, did no better than predicting no change, and those with a gap of over 6 eV were about 1.2 eV off. The work and the dipole are unchecked. About a fifth of the library was added after this comparison: most of its magnets, ordered alloys and semimetals, every crystal of over 24 atoms, and those with Pr, Nd or a noble gas.", "properties": {"valence offset": {"bar": "missed, with a mean error in a change of 0.92 eV, against a bar of 0.35 and 1.76 for predicting no change", "least_change_taken_as_resolved": "0.95 eV"}, "conduction offset": {"bar": "missed, with a mean error in a change of 0.70 eV, against a bar of 0.35 and 1.42 for predicting no change", "least_change_taken_as_resolved": "0.95 eV"}}}, "warnings": ["Nothing tests how far the two crystals would react in time, or whether this interface could be grown. Other faces, endings or oxygen contents can give very different values."], "caution": "Some of these results are doubtful; see the notes after them.", "substrate": {"formula": "MgMoO4", "space_group": "C2/m", "lattice_lengths_A": [10.24, 9.211, 7.018], "face": "(010)", "cells_in_the_ending": 1, "outer_planes_before_relaxing": "MgO₂, Mo at 0.9 Å, O₄ at 1.8 Å (the cut goes through a plane of MgO₆, and leaves it partly filled, with MgO₂)", "on_the_relaxed_bare_face": "each element's outermost atom lies at a depth of 0.0 Å for O, 0.5 Å for Mg and 0.9 Å for Mo", "hse06_gap_eV": 5.12, "r2scan_rvv10_gap_without_spin_orbit_coupling_eV": 4.03, "spin_orbit_coupling_included": true, "bare_ionisation_energy_eV": 7.98, "bare_electron_affinity_eV": 2.87}, "film": {"formula": "Pb3O4", "space_group": "Pbam", "lattice_lengths_A": [6.808, 9.883, 3.439], "face": "(100)", "cells_in_the_ending": 1, "outer_planes_before_relaxing": "O₂, Pb₃ at 1.1 Å, O₂ at 2.2 Å", "on_the_relaxed_bare_face": "each element's outermost atom lies at a depth of 0.0 Å for O and 0.9 Å for Pb", "note": "The lattice lengths are the unstrained crystal's, and the bare levels the strained film's.", "hse06_gap_eV": 1.74, "r2scan_rvv10_gap_without_spin_orbit_coupling_eV": 1.23, "spin_orbit_coupling_included": true, "bare_ionisation_energy_eV": 6.42, "bare_electron_affinity_eV": 4.68}, "fit": "2 cells of Pb₃O₄(100) on 1 of MgMoO₄(010), with [001] along [001], in 68.6 Å² and 194 atoms; the film is strained by +3.3% and −2.3% in the plane and −0.1% along its normal", "values": {"valence_offset_eV": 1.36, "conduction_offset_eV": -2.02, "work_of_separation_J_per_m2": 0.43, "shortest_distance_across_A": 2.08, "interface_dipole_eV": -0.2, "alignment": "straddling (type I), with the lower conduction edge in Pb₃O₄ and the higher valence edge in Pb₃O₄"}, "standard_errors": {}, "definitions": {"valence_offset_eV": "The film's valence edge less the substrate's.", "conduction_offset_eV": "The film's conduction edge less the substrate's.", "work_of_separation_J_per_m2": "The energy to part the interface into two relaxed slabs, with the film still strained.", "shortest_distance_across_A": "The shortest distance between an atom of the substrate and one of the film.", "interface_dipole_eV": "How far joining raises the film's levels against the substrate's, from where a common vacuum level puts them."}, "search": ["the learned potential PET-MAD, with D3's dispersion, relaxed 32 placings, and has a work of separation of 0.47 J/m² for this one", "MgMoO₄ ends, before relaxing and in one cell of its face, in MgO₂, Mo at 0.9 Å, O₄ at 1.8 Å (the cut goes through a plane of MgO₆, and leaves it partly filled, with MgO₂)", "Pb₃O₄ ends, before relaxing and in one cell of its face, in O₂, Pb₃ at 1.1 Å, O₂ at 2.2 Å"], "other_endings": [], "bonding": "shortest distance across 2.08 Å (O–Mg, the film's atom first); contacts within 1.17 times their covalent radii and 0.7 Å of both atoms' shortest: O–Mg 1.5 per nm² at 2.08 Å", "structure": {"cell_A": [[7.018, 0.0, 0.0], [-3.059, 9.773, 0.0], [0.0, 0.0, 57.6]], "symbols": "O O Mg Mo O O O O Mg Mg Mo Mo O O O O O O O O O O Mg Mo Mo Mg O O O O O O Mg Mg Mo Mo O O O O O O O O O O Mg Mo Mo Mg O O O O O O Mg Mg Mo Mo O O O O O O O O O O Mg Mo Mo Mg O O O O O O Mg Mg Mo Mo O O O O O O O O Mo Mg O O O O Pb Pb Pb O O O O Pb Pb Pb O O O O Pb Pb Pb O O O O Pb Pb Pb O O O O Pb Pb Pb O O O O Pb Pb Pb O O O O Pb Pb Pb O O O O Pb Pb Pb O O O O Pb Pb Pb O O O O Pb Pb Pb O O O O Pb Pb Pb O O O O Pb Pb Pb O O O O Pb Pb Pb O O O O Pb Pb Pb O O", "substrate_atoms": 96, "positions_from_the_learned_potential_A": [[2.0, 9.72, 6.8], [1.97, 0.05, 6.8], [-3.06, 9.77, 7.34], [3.51, 0.0, 7.71], [4.07, 8.33, 8.63], [-0.11, 1.43, 8.63], [0.39, 8.32, 8.71], [3.57, 1.46, 8.7], [3.59, 2.84, 10.17], [0.37, 6.93, 10.18], [0.01, 2.34, 10.12], [3.95, 7.43, 10.12], [5.6, 3.45, 10.19], [-1.64, 6.33, 10.19], [1.59, 3.13, 10.13], [2.38, 6.63, 10.14], [3.88, 1.37, 11.44], [0.07, 8.39, 11.45], [3.5, 4.46, 11.49], [0.46, 5.31, 11.48], [-0.09, 1.33, 11.53], [4.05, 8.45, 11.52], [-1.53, 4.88, 11.7], [1.98, 4.89, 12.37], [0.45, 9.77, 12.43], [7.02, 0.0, 13.04], [5.69, 3.59, 13.26], [-1.73, 6.19, 13.26], [1.99, 0.41, 13.29], [1.97, 9.36, 13.29], [1.64, 3.49, 13.37], [2.32, 6.28, 13.37], [2.07, 7.81, 14.7], [1.88, 1.96, 14.7], [-1.56, 7.14, 14.7], [5.52, 2.64, 14.7], [4.12, 8.4, 14.7], [-0.16, 1.37, 14.7], [0.06, 7.82, 14.7], [3.9, 1.95, 14.7], [2.32, 6.28, 16.03], [1.64, 3.49, 16.03], [1.97, 9.36, 16.1], [1.99, 0.41, 16.1], [-1.75, 6.19, 16.15], [5.71, 3.58, 16.15], [0.0, 0.0, 16.34], [3.51, 0.0, 16.99], [1.98, 4.89, 17.01], [-1.53, 4.89, 17.66], [4.18, 8.46, 17.85], [-0.22, 1.31, 17.85], [0.47, 5.3, 17.9], [3.49, 4.47, 17.9], [0.11, 8.38, 17.97], [3.85, 1.4, 17.97], [3.6, 2.92, 19.3], [0.36, 6.85, 19.3], [-0.04, 2.25, 19.3], [4.0, 7.52, 19.3], [5.65, 3.52, 19.3], [-1.69, 6.26, 19.3], [1.59, 2.94, 19.3], [2.37, 6.84, 19.3], [3.82, 1.38, 20.7], [0.14, 8.4, 20.67], [3.5, 4.5, 20.66], [0.47, 5.31, 20.67], [-0.22, 1.29, 20.73], [4.15, 8.48, 20.73], [-1.53, 4.89, 20.95], [1.97, 4.84, 21.54], [0.45, 9.76, 21.71], [3.93, 9.75, 22.32], [5.57, 3.63, 22.5], [-1.62, 6.3, 22.36], [1.94, 0.35, 22.55], [1.97, 9.29, 22.56], [1.58, 3.38, 22.36], [2.3, 6.12, 22.68], [2.06, 7.67, 23.89], [1.86, 2.02, 23.75], [-1.53, 7.21, 23.84], [5.44, 2.55, 23.86], [4.05, 8.3, 23.84], [-0.14, 1.45, 23.79], [0.06, 7.98, 23.91], [3.87, 1.72, 23.76], [2.01, 6.37, 25.47], [1.91, 3.56, 25.04], [-1.67, 6.17, 25.23], [5.49, 3.4, 25.37], [1.95, 4.81, 26.28], [5.44, 4.91, 26.7], [0.38, 4.46, 27.09], [3.5, 4.39, 27.1], [0.07, 7.02, 50.8], [1.39, 0.13, 50.75], [0.09, 4.93, 49.77], [1.84, 7.96, 49.9], [6.62, 1.16, 49.77], [1.84, 6.04, 48.79], [3.65, 8.9, 48.71], [0.0, 4.01, 47.51], [1.67, 1.24, 47.42], [0.01, 6.21, 46.43], [1.71, 3.13, 46.41], [6.95, 0.04, 46.4], [1.78, 5.03, 45.4], [-0.09, 2.26, 45.32], [0.14, 7.14, 44.11], [1.55, 0.15, 44.03], [0.13, 4.96, 43.05], [1.94, 8.02, 43.01], [-0.21, 1.32, 42.98], [1.87, 6.13, 42.0], [3.74, 8.9, 41.92], [0.0, 4.02, 40.71], [1.65, 1.24, 40.62], [0.02, 6.2, 39.64], [1.71, 3.13, 39.61], [6.92, 0.07, 39.58], [1.78, 5.03, 38.6], [-0.09, 2.26, 38.51], [0.14, 7.14, 37.31], [1.55, 0.15, 37.23], [0.13, 4.96, 36.25], [1.94, 8.02, 36.21], [-0.21, 1.32, 36.18], [1.87, 6.13, 35.2], [3.74, 8.9, 35.11], [0.0, 4.02, 33.9], [1.65, 1.24, 33.82], [-0.01, 6.23, 32.86], [1.71, 3.14, 32.81], [6.94, 0.07, 32.78], [1.77, 5.07, 31.84], [-0.1, 2.25, 31.69], [0.13, 7.13, 30.5], [1.54, 0.18, 30.41], [0.23, 4.99, 29.58], [1.98, 8.03, 29.31], [-0.2, 1.27, 29.41], [1.95, 6.07, 28.5], [3.77, 8.93, 28.37], [3.58, 7.02, 50.8], [4.9, 0.13, 50.75], [3.6, 4.93, 49.77], [-1.67, 7.96, 49.9], [3.11, 1.16, 49.77], [-1.67, 6.04, 48.79], [0.14, 8.9, 48.71], [3.51, 4.01, 47.51], [5.18, 1.24, 47.42], [3.52, 6.21, 46.43], [5.22, 3.13, 46.41], [3.44, 0.04, 46.4], [5.29, 5.03, 45.4], [3.42, 2.26, 45.32], [3.65, 7.14, 44.11], [5.06, 0.15, 44.03], [3.63, 4.96, 43.05], [-1.57, 8.02, 43.01], [3.3, 1.32, 42.98], [-1.64, 6.13, 42.0], [0.23, 8.9, 41.92], [3.51, 4.02, 40.71], [5.16, 1.24, 40.62], [3.53, 6.2, 39.64], [5.22, 3.13, 39.61], [3.41, 0.07, 39.58], [5.29, 5.03, 38.6], [3.42, 2.26, 38.51], [3.65, 7.14, 37.31], [5.06, 0.15, 37.23], [3.63, 4.96, 36.25], [-1.57, 8.02, 36.21], [3.3, 1.32, 36.18], [-1.64, 6.13, 35.2], [0.23, 8.9, 35.11], [3.51, 4.02, 33.9], [5.16, 1.24, 33.82], [3.51, 6.23, 32.88], [5.22, 3.14, 32.81], [3.42, 0.07, 32.79], [5.27, 5.05, 31.84], [3.41, 2.25, 31.69], [3.69, 7.14, 30.51], [5.06, 0.18, 30.39], [3.69, 4.99, 29.6], [-1.54, 8.0, 29.32], [3.28, 1.27, 29.42], [-1.58, 5.97, 28.46], [0.22, 8.93, 28.38]], "relaxed_positions_A": [[2.0, 9.72, 6.8], [1.97, 0.05, 6.8], [-3.06, 9.77, 7.34], [3.51, 0.0, 7.71], [4.07, 8.33, 8.63], [-0.11, 1.43, 8.63], [0.39, 8.32, 8.71], [3.57, 1.46, 8.7], [3.59, 2.84, 10.17], [0.37, 6.93, 10.18], [0.01, 2.34, 10.12], [3.95, 7.43, 10.12], [5.6, 3.45, 10.19], [-1.64, 6.33, 10.19], [1.59, 3.13, 10.13], [2.38, 6.63, 10.14], [3.88, 1.37, 11.44], [0.07, 8.39, 11.45], [3.5, 4.46, 11.49], [0.46, 5.31, 11.48], [-0.09, 1.33, 11.53], [4.05, 8.45, 11.52], [-1.53, 4.88, 11.7], [1.98, 4.89, 12.37], [0.45, 9.77, 12.43], [7.02, 0.0, 13.04], [5.69, 3.59, 13.26], [-1.73, 6.19, 13.26], [1.99, 0.41, 13.29], [1.97, 9.36, 13.29], [1.64, 3.49, 13.37], [2.32, 6.28, 13.37], [2.07, 7.81, 14.7], [1.88, 1.96, 14.7], [-1.56, 7.14, 14.7], [5.52, 2.64, 14.7], [4.12, 8.4, 14.7], [-0.16, 1.37, 14.7], [0.06, 7.82, 14.7], [3.9, 1.95, 14.7], [2.32, 6.28, 16.03], [1.64, 3.49, 16.03], [1.97, 9.36, 16.1], [1.99, 0.41, 16.1], [-1.75, 6.19, 16.15], [5.71, 3.58, 16.15], [0.0, 0.0, 16.34], [3.51, 0.0, 16.99], [1.98, 4.89, 17.01], [-1.53, 4.89, 17.66], [4.18, 8.46, 17.85], [-0.22, 1.31, 17.85], [0.47, 5.3, 17.9], [3.49, 4.47, 17.9], [0.11, 8.38, 17.97], [3.85, 1.4, 17.97], [3.6, 2.92, 19.3], [0.36, 6.85, 19.3], [-0.04, 2.25, 19.3], [4.0, 7.52, 19.3], [5.65, 3.52, 19.3], [-1.69, 6.26, 19.3], [1.59, 2.94, 19.3], [2.37, 6.84, 19.3], [3.82, 1.38, 20.72], [0.14, 8.4, 20.68], [3.5, 4.5, 20.67], [0.47, 5.32, 20.68], [-0.24, 1.31, 20.74], [4.17, 8.47, 20.74], [-1.53, 4.9, 20.95], [1.97, 4.84, 21.54], [0.44, 9.76, 21.71], [3.92, 9.75, 22.3], [5.57, 3.64, 22.53], [-1.62, 6.31, 22.36], [1.94, 0.34, 22.56], [1.97, 9.29, 22.57], [1.57, 3.38, 22.36], [2.31, 6.1, 22.7], [2.06, 7.67, 23.89], [1.85, 2.02, 23.74], [-1.54, 7.21, 23.84], [5.44, 2.55, 23.88], [4.05, 8.31, 23.85], [-0.15, 1.45, 23.79], [0.05, 7.98, 23.94], [3.86, 1.72, 23.77], [2.02, 6.36, 25.49], [1.91, 3.56, 25.05], [-1.71, 6.17, 25.23], [5.51, 3.38, 25.4], [1.96, 4.8, 26.28], [5.44, 4.91, 26.68], [0.39, 4.48, 27.12], [3.5, 4.39, 27.14], [0.08, 7.01, 50.8], [1.41, 0.11, 50.75], [0.1, 4.92, 49.77], [1.85, 7.94, 49.9], [6.63, 1.15, 49.77], [1.85, 6.02, 48.79], [3.66, 8.89, 48.71], [0.02, 4.0, 47.51], [1.68, 1.23, 47.42], [0.02, 6.19, 46.43], [1.72, 3.12, 46.41], [6.96, 0.03, 46.4], [1.79, 5.02, 45.4], [-0.08, 2.25, 45.32], [0.15, 7.13, 44.11], [1.57, 0.13, 44.03], [0.14, 4.95, 43.05], [1.95, 8.01, 43.01], [-0.2, 1.31, 42.98], [1.89, 6.12, 42.0], [3.75, 8.89, 41.92], [0.02, 4.0, 40.71], [1.66, 1.23, 40.62], [0.03, 6.19, 39.64], [1.72, 3.12, 39.61], [6.93, 0.06, 39.58], [1.79, 5.02, 38.6], [-0.08, 2.25, 38.51], [0.15, 7.13, 37.31], [1.57, 0.13, 37.23], [0.14, 4.95, 36.25], [1.95, 8.01, 36.21], [-0.2, 1.31, 36.18], [1.89, 6.12, 35.2], [3.75, 8.89, 35.11], [0.02, 4.0, 33.9], [1.66, 1.23, 33.82], [0.01, 6.22, 32.88], [1.73, 3.13, 32.81], [6.95, 0.07, 32.77], [1.78, 5.05, 31.86], [-0.08, 2.24, 31.7], [0.14, 7.12, 30.52], [1.53, 0.18, 30.39], [0.23, 4.98, 29.58], [1.97, 8.01, 29.34], [-0.21, 1.24, 29.37], [1.95, 6.07, 28.54], [3.75, 8.91, 28.38], [3.59, 7.01, 50.8], [4.92, 0.11, 50.75], [3.61, 4.92, 49.77], [-1.66, 7.94, 49.9], [3.12, 1.15, 49.77], [-1.66, 6.02, 48.79], [0.15, 8.89, 48.71], [3.53, 4.0, 47.51], [5.19, 1.23, 47.42], [3.53, 6.19, 46.43], [5.23, 3.12, 46.41], [3.45, 0.03, 46.4], [5.3, 5.02, 45.4], [3.43, 2.25, 45.32], [3.66, 7.13, 44.11], [5.07, 0.13, 44.03], [3.65, 4.95, 43.05], [-1.56, 8.01, 43.01], [3.31, 1.31, 42.98], [-1.62, 6.12, 42.0], [0.24, 8.89, 41.92], [3.53, 4.0, 40.71], [5.17, 1.23, 40.62], [3.54, 6.19, 39.64], [5.23, 3.12, 39.61], [3.42, 0.06, 39.58], [5.3, 5.02, 38.6], [3.43, 2.25, 38.51], [3.66, 7.13, 37.31], [5.07, 0.13, 37.23], [3.65, 4.95, 36.25], [-1.56, 8.01, 36.21], [3.31, 1.31, 36.18], [-1.62, 6.12, 35.2], [0.24, 8.89, 35.11], [3.53, 4.0, 33.9], [5.17, 1.23, 33.82], [3.53, 6.22, 32.89], [5.24, 3.13, 32.81], [3.43, 0.07, 32.77], [5.29, 5.05, 31.87], [3.43, 2.24, 31.71], [3.71, 7.13, 30.53], [5.05, 0.17, 30.38], [3.69, 4.98, 29.6], [-1.55, 7.98, 29.34], [3.28, 1.23, 29.37], [-1.58, 5.97, 28.47], [0.21, 8.9, 28.38]], "largest_force_eV_per_A": 0.014}, "notes_on_the_results": {"warnings": ["MgMoO₄'s bare levels, and so the dipole, are those of its partly filled plane, and may be far from a real surface's. So may the line-up, where the crystals hardly bond."]}, "run_times": ["structure search with the learned potential PET-MAD and D3 (194 atoms): 359 s on 16 vCPUs (Intel Xeon).", "r²SCAN+rVV10 potentials and edges of a bulk crystal in our DFT code, 2 runs (14 to 24 atoms): 8 to 17 s each on 16 vCPUs (AMD EPYC, Intel Xeon).", "HSE06 band edges of a bulk crystal in our DFT code (24 atoms): 19 s on 60 vCPUs (AMD EPYC).", "HSE06 band edges of a bulk crystal in our DFT code (14 atoms): 11 s on 16 vCPUs (Intel Xeon).", "r²SCAN+rVV10 relaxation of a slab in our DFT code, 3 runs (96 to 194 atoms): 130 to 898 s each on 16 vCPUs (AMD EPYC, Intel Xeon).", "r²SCAN+rVV10 single point of a slab in our DFT code, 3 runs (96 to 194 atoms): 41 to 273 s each on 16 vCPUs (AMD EPYC)."]}